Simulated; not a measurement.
{"film": "amorphous In–Ga–Zn oxide (In:Ga:Zn = 2:3:1)", "defect": "an added N₂ molecule", "series": "N₂ molecules in amorphous In–Ga–Zn oxide (In:Ga:Zn = 2:3:1), from site to site", "method": "Plane-wave PAW DFT in our DFT code, at the one k-point (¼, ¼, ¼) and at the film's own fixed lattice. r²SCAN found the structures, with the middle of a smooth cutoff at 330 eV in the searches and then at 540 eV. HSE06, DD-PBE0 and HISS are single points at those structures, at 510 eV. DD-PBE0 has 1/ε∞ = 0.282 of exact exchange, by the film's calculated ε∞, and HISS is a double range-separated hybrid. An even number of electrons was relaxed without spin, and then tested for a lower magnetic state in r²SCAN, but not in the hybrids. \"HSE06, relaxed\" is no single point, but has each structure converged again in HSE06. At each charge DFT relaxed starting structures about the site. Where a first round of those gave a form of the wanted sort, with an even number of electrons, a learned potential proposed more. The lowest form of that sort was taken, which needn't be the lowest in the cell. Where hops were searched, it then settled, step by step, into any lower minimum that it reaches with its charge kept, either over less than 0.2 eV or, if that minimum is no hop away, by a way no higher than its lowest hop. The film wasn't annealed about it. Only whole, neutral N₂ was searched. The first starts lay within about 3.5 Å of the chosen O, and were followed wherever they relaxed to. No dispersion correction was added, which would lower a molecule's energy in the film. Its turning and rattling are treated as harmonic vibrations, which is crude in a wide void. A hop moves the defect by over 1.5 Å, or changes which anions are bonded to each other. It keeps its charge all the way, and in r²SCAN has a barrier back of at least 0.15 eV. Ways on which the charge leaves for a band weren't aimed at, and don't count. A hop may only cross the void that it's in, and leaving that can take several times as much, so the lowest doesn't show how mobile it is. It starts beside its cell's widest void, so the barriers to leaving that are probably higher than those between narrower places. A hop's barrier is r²SCAN's highest saddle over the start, with no zero-point energy or correction for images. Where it has several, those within 0.1 eV of that one were tested too, and some lower ones, as where its prefactor is large. Its rate adds the waiting time over any of them that lengthens the wait by a quarter or more in some method. An untested one may still be the slowest. A rate is along that one way, and counts no time in any minimum but the start. A hop's end may fall further. A single hop may be undone, so these aren't the activation energies of diffusion. Climbing-image nudged elastic bands (NEBs) ran towards the likeliest neighbouring minima. A saddle was sought at each hump, and any that converged was relaxed down both sides, until saddles, or NEBs with no hump, joined the two ends, or a few rounds had run. The lowest hops found are given, with each sort of end in turn. Rates are from harmonic transition-state theory with quantum modes and no thermal expansion, times Skodje and Truhlar's tunnelling factor for a parabolic barrier. A prefactor is one saddle's rate divided by exp(−barrier/kT), so it includes the zero-point energy, which the barrier leaves out. Every method's rate has r²SCAN's prefactor, in which any other mode within 15 cm⁻¹ of zero counts as 15. The modes are the whole cell's, at the lower cutoff. Structures and charges are r²SCAN's. A way that was still unjoined after a few rounds of NEBs was dropped, unless those put it under every joined hop, in which case more were run. In, Ga and Zn count as bonded to O, F or N within 2.65, 2.35 and 2.5 Å, and to Cl within 0.35 more. Two anions are bonded within 2.1 Å, or 2.3 with Cl. A metal's count of O leaves out an added O₂. Its bond to O is broken or made if it passes that length by 0.15 Å on both sides.", "film's_making": "The film is modelled by 8 cubic, periodic and stoichiometric cells of 174 atoms, with no surface and no hydrogen of their own. A learned potential cooled each from a melt, at 10 K/ps from 1,900 to 700 K, at no pressure. r²SCAN relaxed the cells to zero pressure, though a cube keeps a shear stress of about 1 GPa, and aged them: it put a vacancy (neutral, and +2) or a proton at each O, or a hydride beside each metal atom, relaxed, undid that and relaxed again, and kept any form that was over 0.04 eV lower with no O–O or metal–metal bond. A wider search can still find lower ones. A sputtered or ALD film isn't made so, and its structure may differ.", "known_errors": "At 14 sites of seven such defects in two compositions, r²SCAN's search was repeated with about twice the starts and paths. Two, of F and Cl in an O's place, found lower starts and hadn't ended. Of the others' 14 lowest barriers, eight stayed within 0.05 eV, and six fell, by 3 to 23%, so a lower hop is often missed. Converged again in cells four times as large, in r²SCAN at the lower cutoff, 13 barriers moved by 0.06 eV (root mean square; 4% of their mean), and one of them by about 20%. Another, which moves 26 atoms, didn't converge there. At the same structures, 94 r²SCAN barriers, none of them O₂'s, differed in VASP by 0.05 eV (root mean square; 4% of their mean), and the oxide ion's by 9%. Against the RPA at the same structures, 131 barriers of F, Cl, N₂ and the oxide ion differed by 8% in r²SCAN, 4% in HSE06, 5% in DD-PBE0 and 14% in HISS (root mean squares, over their mean of 1.3 eV). These defects' prefactors weren't tested, and nor was the harmonic approximation.", "lab_check": "We know of no measured barrier or rate that is surely this defect's, so these values are unchecked.", "cell": {"atoms": "In24 Ga36 Zn12 O102", "side_Å": 12.95, "film's_density_g/cm³": 5.81}, "site": "cell 3, site 113, an O that was chosen beside its cell's widest void", "charges": [{"charge": "0", "start": {"it_is": "an N₂ molecule", "bonds": ["N–N at 1.096 Å"], "its_anions": [{"atom": "N", "its_metals_(and_how_many_O_each_has)": "none", "Bader_charge_e": -0.05}, {"atom": "N", "its_metals_(and_how_many_O_each_has)": "none", "Bader_charge_e": -0.03}]}, "search": "12 relaxations at neighbouring places, 9 NEBs and 7 saddles, some of which may be the same", "hops": [{"hop": "N₂ moves to another place", "its_move_Å": 5.05, "saddles_on_the_way": 2, "film's_change": {"furthest_move": "N by 5.80 Å", "move_over_0.5_Å": "2 N and 3 O", "bonds_broken": "1 In–O and 1 Zn–O", "bonds_made": "1 Ga–O"}, "saddle": {"its_unstable_mode_moves_most": "N", "bonds": ["N–N at 1.098 Å"], "its_anions": [{"atom": "N", "its_metals_(and_how_many_O_each_has)": "In at 2.28 Å (4 O)", "Bader_charge_e": -0.1}, {"atom": "N", "its_metals_(and_how_many_O_each_has)": "In at 2.59 Å (5 O)", "Bader_charge_e": 0.02}], "atoms_within_3.5_Å_of_the_moving_N_xyz": "N 0.00 0.00 0.00; N -0.68 -0.05 -0.86; O 1.28 1.68 -1.17; O -0.38 -2.31 0.80; In 2.59 0.03 -0.03; O 1.90 -1.27 -1.48; Zn 0.58 -2.53 -0.91; In -2.17 -1.24 1.54; In -2.25 1.60 -1.00; O -2.94 0.48 0.54; O -1.45 0.47 2.85; O 2.68 -0.08 2.10", "imaginary_wavenumber_cm⁻¹": 74}, "end": {"it_is": "an N₂ molecule", "bonds": ["N–N at 1.096 Å"], "its_anions": [{"atom": "N", "its_metals_(and_how_many_O_each_has)": "none", "Bader_charge_e": 0.08}, {"atom": "N", "its_metals_(and_how_many_O_each_has)": "In at 2.41 Å (4 O)", "Bader_charge_e": -0.16}]}, "end_over_the_start_eV": {"r²SCAN": 1.24, "HSE06": 1.3, "DD-PBE0": 1.3, "HISS": 1.36, "HSE06, relaxed": 1.32}, "barrier_eV": {"r²SCAN": 2.65, "HSE06": 2.74, "DD-PBE0": 2.76, "HISS": 2.94, "HSE06, relaxed": 2.76}, "barrier's_range_across_methods": {"eV": 0.3, "percent_of_their_mean": 11}, "zero-point_change_eV": -0.04, "rates": {"100 °C": {"prefactor_THz": 6.8, "log10_of_the_rate_per_second": {"r²SCAN": -22.9, "HSE06": -24.1, "DD-PBE0": -24.4, "HISS": -26.9, "HSE06, relaxed": -24.4}, "range_in_decades": 4.0}, "250 °C": {"prefactor_THz": 5.7, "log10_of_the_rate_per_second": {"r²SCAN": -12.7, "HSE06": -13.6, "DD-PBE0": -13.8, "HISS": -15.6, "HSE06, relaxed": -13.8}, "range_in_decades": 2.9}, "400 °C": {"prefactor_THz": 5.2, "log10_of_the_rate_per_second": {"r²SCAN": -7.1, "HSE06": -7.8, "DD-PBE0": -7.9, "HISS": -9.3, "HSE06, relaxed": -7.9}, "range_in_decades": 2.2}}}], "barriers_of_the_other_hops_that_were_found,_in_r²SCAN_at_the_lower_cutoff_eV": [2.73, 3.74]}], "note_on_the_runs": "A run of rough relaxations has up to four, with the time of all and the steps of the longest.", "run_times": ["rough r²SCAN relaxations of a search, in our DFT code, 3 runs (176 atoms): 603 to 939 s each on 4 vCPUs (AMD EPYC).", "rough r²SCAN bands, with their saddles and descents, in our DFT code, 9 runs (176 atoms): 862 to 3,898 s each on 4 vCPUs (AMD EPYC, AMD EPYC 9755).", "r²SCAN saddle search and single point, in our DFT code (176 atoms): 380 s on 8 vCPUs (AMD EPYC 9755).", "single points in HSE06, DD-PBE0, HISS, with the search for lower states, in our DFT code, 2 runs (176 atoms): 44 to 54 s each on one H100.", "HSE06 saddle search and single point, in our DFT code (176 atoms): 39 s on one H100.", "r²SCAN relaxation and single point, in our DFT code (176 atoms): 304 s on 8 vCPUs (AMD EPYC 9755).", "HSE06 relaxation and single point, in our DFT code (176 atoms): 39 s on one H100.", "the whole cell's rough r²SCAN force constants, by finite differences, in our DFT code, 2 runs (176 atoms): 244 to 254 s each on one H100."]}